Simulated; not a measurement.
{"material": "amorphous Si₉₄Y₆ oxynitride with 9% N", "family": "silicate, aluminate and oxynitride glasses", "design": {"Al": 0, "Mg": 0, "Sr": 0, "La": 0, "Y": 6, "Sc": 0, "Ta": 0, "Ti": 0, "nitrogen": 9}, "nominal_atomic_percent": {"Si": 32.58, "Y": 2.08, "O": 59.46, "N": 5.88}, "method": "One small cell of this glass, which a learned potential quenched from the melt. r²SCAN in the DFT code relaxed the atoms without spin, in a cell whose volume the potential had set, and HSE06 was run on the result. A gap lies between a cell's highest filled and lowest empty levels at Γ, so tail and defect states count. The formation energy is from the elements' crystals and O₂ and N₂ molecules, with no correction. The quench is many orders of magnitude faster than any real melt's, and the glass has no hydrogen or pores, so a deposited film may be denser or lighter. This composition may crystallise, unmix or lose nitrogen when it is really melted.", "check_against_measurements": "None of these values has been checked against measurements.", "atoms_in_the_cell": {"N": 5, "O": 47, "Si": 25, "Y": 3}, "shows_crystalline_order": false, "formation_energy_ev_per_atom": -2.755, "r2scan_gap_ev": 4.01, "hse06_gap_ev": 4.952, "relaxation": {"converged": true, "steps": 7, "energy_change_ev": -0.102, "largest_force_left_ev_per_angstrom": 0.051}, "structure_from_the_learned_potential": {"cubic_cell_side_angstrom": 10.487, "positions_angstrom": {"N": [[9.765, 5.489, 0.703], [1.604, 4.258, 10.253], [8.062, 5.939, 3.034], [1.221, 4.72, 5.628], [10.05, 4.601, 8.257]], "O": [[0.668, 5.351, 3.032], [3.514, 6.13, 9.406], [6.944, 0.514, 8.271], [6.519, 4.471, 5.706], [5.552, 5.085, 8.038], [5.786, 7.624, 3.068], [0.387, 2.815, 3.983], [2.726, 3.855, 3.424], [0.829, 6.69, 7.007], [4.256, 2.785, 1.49], [1.055, 9.629, 0.643], [7.468, 4.114, 0.949], [7.046, 6.674, 5.071], [3.085, 8.973, 3.1], [5.14, 4.627, 3.388], [6.507, 9.174, 6.473], [4.162, 8.742, 5.477], [9.057, 5.415, 5.88], [7.617, 3.459, 8.004], [8.331, 3.564, 4.282], [3.432, 9.103, 10.192], [9.505, 10.169, 2.15], [9.349, 3.007, 9.977], [3.78, 5.289, 1.305], [9.055, 0.949, 4.334], [1.522, 10.242, 8.591], [1.795, 6.686, 0.898], [5.424, 2.485, 7.154], [7.344, 1.454, 0.474], [8.182, 8.741, 3.88], [2.497, 7.068, 4.78], [1.584, 9.598, 5.316], [7.328, 8.409, 8.81], [4.79, 7.719, 7.785], [9.178, 2.435, 2.08], [6.723, 9.232, 0.74], [4.924, 1.737, 9.561], [4.504, 10.464, 7.535], [2.633, 1.074, 0.177], [9.044, 9.617, 7.172], [7.043, 0.336, 2.831], [9.845, 1.98, 7.402], [9.211, 8.62, 0.072], [3.507, 5.808, 6.703], [7.348, 6.735, 0.468], [4.954, 0.365, 1.291], [10.395, 7.733, 2.212]], "Si": [[8.131, 5.568, 1.348], [4.379, 6.192, 8.075], [10.405, 5.292, 6.728], [6.579, 0.282, 1.3], [7.874, 5.096, 4.766], [6.282, 3.875, 7.194], [2.721, 8.751, 4.626], [2.17, 10.087, 10.035], [8.467, 10.243, 3.381], [5.456, 1.176, 8.132], [9.163, 3.121, 8.227], [9.328, 2.463, 3.706], [7.683, 8.206, 10.346], [4.002, 4.098, 2.408], [7.556, 9.575, 7.669], [10.225, 9.043, 1.267], [0.435, 6.276, 1.726], [2.031, 6.15, 6.044], [1.25, 4.182, 3.997], [7.312, 7.39, 3.605], [2.638, 5.475, 0.133], [8.293, 2.736, 0.787], [4.945, 9.048, 6.853], [4.12, 1.555, 0.474], [0.026, 4.517, 9.943]], "Y": [[4.273, 8.419, 1.496], [0.37, 0.091, 6.883], [4.935, 6.192, 4.739]]}}, "structure_relaxed_by_dft": {"cubic_cell_side_angstrom": 10.487, "positions_angstrom": {"N": [[9.762, 5.489, 0.703], [1.599, 4.245, 10.227], [8.046, 5.939, 3.056], [1.223, 4.731, 5.613], [10.059, 4.594, 8.236]], "O": [[0.663, 5.323, 3.02], [3.489, 6.119, 9.398], [6.915, 0.492, 8.276], [6.531, 4.466, 5.702], [5.524, 5.084, 8.017], [5.803, 7.642, 3.098], [0.38, 2.798, 4.007], [2.713, 3.834, 3.406], [0.85, 6.681, 7.015], [4.253, 2.782, 1.487], [1.087, 9.606, 0.698], [7.471, 4.126, 0.978], [7.055, 6.667, 5.094], [3.078, 8.96, 3.1], [5.114, 4.643, 3.364], [6.483, 9.171, 6.494], [4.152, 8.723, 5.49], [9.09, 5.411, 5.85], [7.605, 3.473, 8.006], [8.328, 3.556, 4.272], [3.436, 9.087, 10.21], [9.48, 10.146, 2.13], [9.364, 3.038, 9.972], [3.751, 5.278, 1.297], [9.052, 0.948, 4.321], [1.507, 10.223, 8.628], [1.774, 6.687, 0.885], [5.42, 2.487, 7.145], [7.369, 1.483, 0.456], [8.179, 8.759, 3.9], [2.482, 7.061, 4.741], [1.596, 9.591, 5.356], [7.33, 8.391, 8.816], [4.772, 7.729, 7.811], [9.195, 2.437, 2.074], [6.793, 9.267, 0.724], [4.909, 1.752, 9.548], [4.473, 10.472, 7.539], [2.642, 1.052, 0.191], [9.027, 9.604, 7.17], [7.049, 0.359, 2.819], [9.811, 1.964, 7.405], [9.269, 8.601, 0.036], [3.501, 5.837, 6.685], [7.361, 6.77, 0.518], [4.993, 0.374, 1.258], [10.384, 7.717, 2.229]], "Si": [[8.148, 5.578, 1.367], [4.348, 6.195, 8.071], [10.427, 5.294, 6.722], [6.616, 0.305, 1.276], [7.891, 5.092, 4.758], [6.273, 3.875, 7.191], [2.714, 8.756, 4.633], [2.17, 10.071, 10.061], [8.462, 10.253, 3.368], [5.437, 1.178, 8.127], [9.162, 3.129, 8.21], [9.326, 2.458, 3.7], [7.73, 8.211, 10.346], [3.978, 4.094, 2.395], [7.547, 9.562, 7.67], [10.241, 9.018, 1.269], [0.439, 6.269, 1.734], [2.03, 6.162, 6.015], [1.246, 4.163, 3.995], [7.32, 7.404, 3.643], [2.609, 5.467, 0.129], [8.31, 2.76, 0.787], [4.918, 9.056, 6.869], [4.118, 1.557, 0.464], [0.025, 4.521, 9.932]], "Y": [[4.311, 8.476, 1.513], [0.373, 0.084, 6.912], [4.936, 6.195, 4.72]]}}, "run_times": ["a learned potential's quench at 7 K/ps in LAMMPS, 4 melts to a run, 4 runs (401 atoms): 2,824 to 4,465 s each on 4 vCPUs (AMD EPYC, Intel Xeon).", "a learned potential's quench of 6 small cells in LAMMPS (81 atoms): 265 s on 4 vCPUs (AMD EPYC).", "r²SCAN relaxation, 6 runs (78 to 81 atoms): 20 to 216 s each on 16 vCPUs (AMD EPYC, Intel Xeon).", "r²SCAN single point, 6 runs (78 to 81 atoms): 8 to 12 s each on 16 vCPUs (Intel Xeon).", "HSE06 single point, 6 runs (78 to 81 atoms): 22 to 42 s each on 16 vCPUs (AMD EPYC, Intel Xeon)."]}